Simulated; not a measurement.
{"formula": "CrZr3S8", "space_group": "R-3m", "property": "magnetic ground state among collinear orders", "method": {"name": "r²SCAN+rVV10", "program": "dft", "known_error": "On metals of V to Ni other than oxides and halides in our tests, it told rightly whether a magnet has a net moment or is an antiferromagnet in 82 of 96, made strong magnets' net moments 14% too large on average, and gave moments to 13 of 22 that have no magnetic order. Its competing phases and elements may have used any of our builds. Put on one zero, their energies agreed within 0.13 meV per atom in nine of ten, but about one magnetic run in fifty ended in another state."}, "notes": ["The moments are spins alone, and a site's is that within a sphere whose radius is about 0.4 of its atom's shortest bond.", "A label such as S2 counts that element's sites, in the structure's order.", "Plain r²SCAN's moments in the antiferromagnetic metals that we tested were about right where the measured ones are large, but 1 to 2 μB too high where those are about 2 μB or less. Plain r²SCAN also gives moments, small or large, to many metals that have no magnetic order.", "Without a U, r²SCAN+rVV10 can turn an insulating sulfide or selenide with moments into a metal, as r²SCAN did GaV₄S₈ in our tests, though most such metals had no gap in HSE06 either."], "caution": "Some of these results are doubtful; see the notes after them.", "structure": {"cell": {"a": 7.206, "c": 17.579}, "sites": [["Cr", "3a", 0, 0, 0], ["Zr", "9e", 0.5, 0, 0], ["S", "6c", 0, 0, 0.2494], ["S", "18h", 0.1591, 0.8409, 0.0802]], "relaxed_in": "r²SCAN+rVV10", "starting_structure": "a guess, made by putting other elements into a known structure and scaling its cell"}, "values": {"magnetic_order": "antiferromagnetic", "kind_of_order_is_decided_in_this_method": false, "net_moment_μB_per_formula_unit": 0.0, "site_moments_μB": {"Cr": [2.61, -2.61], "S2": [0.05, -0.05]}, "list_of_orders": [{"order": "the ground state's order (spins opposed in all of the Cr–Cr pairs at 7.15 Å, none at 7.21 Å and all at 7.26 Å)", "energy_meV_per_magnetic_atom": -1.5}, {"order": "parallel spins", "energy_meV_per_magnetic_atom": 0}, {"order": "spins opposed in half of the Cr–Cr pairs at 7.15 Å, 2/3 at 7.21 Å and all at 7.26 Å", "energy_meV_per_magnetic_atom": 10.9}, {"order": "spins opposed in half of the Cr–Cr pairs at 7.15 Å, 2/3 at 7.21 Å and none at 7.26 Å", "energy_meV_per_magnetic_atom": 11.4}]}, "ground_state": {"method": "r²SCAN+rVV10", "program": "dft", "energy_above_hull_meV_per_atom": 114}, "notes_on_the_results": {"notes": ["By their coarse meshes of k-points, the list's energies can be several meV off.", "The crystal's relaxation moved far from the starting structure.", "The crystal's relaxation began in space group C2/m with 12 atoms in the primitive cell, and ended within 0.03 Å of the higher symmetry of space group R-3m.", "The magnetic order is undecided, since the lowest states are too close to rank with confidence. One of them has a net moment of 2.4 μB per formula unit, and the values are for another. Spins are opposed in all of the Cr–Cr pairs at 7.19 Å and in none at 7.21 Å. The spins form alternating (001) layers, 5.9 Å apart. With its spins parallel, the net moment is 2.37 μB per formula unit, which counts the spin outside the spheres too.", "This is the lowest state found from 12 collinear starts. The list's distances and energies, per Cr, are from rougher runs with fewer k-points, on the structure relaxed from parallel spins. With the two compared states relaxed and with the full k-points, this state lies 1.4 meV per Cr below parallel spins. The list leaves out further states, from +11.6 up.", "The ground state's Fermi level lies about 0.3 eV below a gap of about 1.1 eV, with 2 holes between them for every 24 atoms."]}}